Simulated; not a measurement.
{"formula": "GdTa6Cl18", "space_group": "R-3", "property": "effective masses", "method": {"name": "r²SCAN+rVV10 without spin–orbit coupling or phonons, as the bare bands' conductivity masses, averaged over each edge's carriers at 300 K", "program": "The DFT code and BoltzTraP2 26.3.1"}, "notes": ["A carrier's mass is the harmonic mean over directions.", "The distance to the next band is the least at one k-point, among the states within 0.1 eV of the edge.", "A density-of-states mass is that of one band with both spins which would hold as many carriers.", "The moments are held in their order, which a real crystal may have lost at 300 K. Another order, even of nearly the same energy, can halve or double a heavy mass.", "Coordinates of k are in the reciprocal axes of the conventional cell.", "The remaining notes are on the crystal's structure and ground state.", "r²SCAN+rVV10 can choose the wrong magnetic order, or give one to a crystal that really has none."], "caution": "Some of these results are doubtful; see the notes after them.", "values": {"electron_mass_mₑ": 24, "electron_masses_by_direction_mₑ": {"in the ab plane": 42, "along c": 13}, "electron_density_of_states_mass_mₑ": 9.5, "effective_density_of_conduction_states_at_300_K_per_cm3": 7.3e+20, "conduction_bottom_at": "Γ", "distance_to_the_next_conduction_band_of_its_spin_eV": 1.02, "distance_to_the_conduction_bottom_of_the_other_spin_eV": 1.19, "hole_mass_mₑ": 13, "hole_masses_by_direction_mₑ": {"in the ab plane": 18, "along c": 8.4}, "hole_density_of_states_mass_mₑ": 3.9, "effective_density_of_valence_states_at_300_K_per_cm3": 2e+20, "valence_top_at": "zone-boundary point k = (0, 0, 1.5)", "distance_to_the_next_valence_band_of_its_spin_eV": 1.19, "distance_to_the_valence_top_of_the_other_spin_eV": 1.21}, "structure": {"cell": {"a": 9.24, "c": 25.341}, "sites": [["Gd", "3a", 0, 0, 0], ["Ta", "18f", 0.0391, 0.1977, 0.5468], ["Cl", "18f", 0.033, 0.2515, 0.9393], ["Cl", "18f", 0.0569, 0.2472, 0.1672], ["Cl", "18f", 0.0457, 0.2324, 0.39]], "relaxed_in": "r²SCAN+rVV10", "starting_structure": "a guess, made by putting other elements into another crystal's structure, and relaxing or resizing it with learned potentials"}, "ground_state": {"method": "r²SCAN+rVV10", "program": "dft", "energy_above_hull_meV_per_atom": 0, "magnetic_order": "ferromagnetic", "kind_of_order_is_decided_in_this_method": false}, "notes_on_the_results": {"notes": ["The gap of these bands, 0.22 eV, is well under HSE06's, 0.63, so their edges may be other states than the real ones, or have other shapes.", "The remaining notes are on the crystal's structure and ground state.", "The magnetic order is undecided, since the lowest states are too close to rank with confidence. The spins lie 9.2 Å or more apart and hardly couple, so they would be paramagnetic at all but the lowest temperatures.", "In r²SCAN+rVV10, a gap as narrow as this crystal's is often half the real one, or less."], "on_the_method": {"known_error": "We have no test on magnets or on bands as narrow as its electrons' and holes', whose masses depend strongly on the functional, and whose real carriers often hop as small polarons."}}, "run_times": {"this_property": ["r²SCAN+rVV10 single point with band energies, 4 runs (25 atoms, 4×4×4 k-mesh, spin-polarised): from 30 s (bands at 18 k-points) to 3.5 min (bands at 320 k-points) on 16 vCPUs (Intel Xeon), summing to 7.2 min.", "BoltzTraP2, band interpolation and Boltzmann transport (25 atoms, 2 bands, 78 irreducible k-points): 2 s on 4 vCPUs (AMD EPYC).", "Together these used 1.9 vCPU-hours."]}}